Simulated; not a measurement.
{"formula": "Ag2SiTe3", "space_group": "Cc", "property": "electric field gradients and quadrupole couplings", "method": {"name": "r²SCAN+rVV10", "program": "dft", "known_error": "In our tests on 74 crystals, 83 quadrupole couplings of various elements lay typically 10% from the measured ones, and within 25% four times in five, though small ones can be far off."}, "notes": ["The gradients are for atoms at rest. Vzz is the tensor's principal value of largest size. A site's number counts its element's sites in the structure's order.", "Spin–orbit coupling is left out, which can move the gradients at and beside Te. In our tests it moved some heavy elements' by next to nothing, and Bi's in Bi₂Se₃ by over half.", "The remaining notes are on the crystal's structure and ground state.", "r²SCAN+rVV10 puts Cu's and Ag's filled d levels too high, so such a compound's gap is typically 0.6 to 1.1 eV too narrow, and can close.", "With spin–orbit coupling a gap in r²SCAN+rVV10 is usually too narrow, so it needn't be nearer the real one than the gap without."], "caution": "Some of these results are doubtful; see the notes after them.", "values": {"sites": {"Ag1": {"Vzz_1e21_V_per_m2": 8.78, "asymmetry": 0.32, "Vzz_axis": "along a"}, "Ag2": {"Vzz_1e21_V_per_m2": 1.98, "asymmetry": 0.67, "Vzz_axis": "towards a neighbouring Te"}, "Si": {"Vzz_1e21_V_per_m2": -2.44, "asymmetry": 0.82}, "Te1": {"Vzz_1e21_V_per_m2": 45.4, "asymmetry": 0.13}, "Te2": {"Vzz_1e21_V_per_m2": -42.4, "asymmetry": 0.62}, "Te3": {"Vzz_1e21_V_per_m2": 44.7, "asymmetry": 0.2}}}, "structure": {"cell": {"a": 7.437, "b": 13.477, "c": 7.401, "beta": 105.96}, "sites": [["Ag", "4a", 0, 0.0955, 0], ["Ag", "4a", 0.0315, 0.2653, 0.5374], ["Si", "4a", 0.0414, 0.42, 0.0416], ["Te", "4a", 0.3875, 0.416, 0.1142], ["Te", "4a", 0.3984, 0.0695, 0.1768], ["Te", "4a", 0.4125, 0.2323, 0.6496]], "relaxed_in": "r²SCAN+rVV10", "starting_structure": "a guess, made by putting other elements into another crystal's structure, and relaxing or resizing it with learned potentials"}, "ground_state": {"method": "r²SCAN+rVV10", "program": "dft", "energy_above_hull_meV_per_atom": 21, "magnetic_order": "none"}, "notes_on_the_results": {"notes": ["By Löwdin's projections, Ag1's d orbitals hold 9.90 electrons, and dxy + dx²−y² − (dxz + dyz)/2 − dz² is 0.00, with z along the axis of Vzz; Ag2's d orbitals hold 9.89 electrons, and dxy + dx²−y² − (dxz + dyz)/2 − dz² is 0.00, with z along the axis of Vzz. These counts move charge from anions to cations, so they compare only between sites with like neighbours, and to about 0.03 electron. A positive imbalance makes Vzz more positive, but uneven p orbitals, which aren't counted, often outweigh it.", "Where the asymmetry is near 1, Vzz's sign and axis say little.", "The remaining notes are on the crystal's structure and ground state.", "Another structure of this formula, one built by analogy with a form of Ag₂SiS₃, in space group P2_1/c, lies 6 meV per atom below the crystal."]}, "run_times": {"this_property": ["r²SCAN+rVV10 single point with electric field gradients (12 atoms, 5×5×5 k-mesh): 24 s on 16 vCPUs (Intel Xeon).", "r²SCAN+rVV10 single point (12 atoms, 5×5×5 k-mesh): 31 s on 16 vCPUs (Intel Xeon).", "Together these used 15 vCPU-minutes."]}}